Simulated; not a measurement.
{"subject": "Diffusion of Cl along the Σ11 (113)[1-10] symmetric tilt boundary of Mo (bcc)", "series": ["Solutes and the host's own atoms diffusing along the Σ11 (113)[1-10] symmetric tilt boundary of Mo (bcc), in which the moving element changes", "Diffusion of Cl along grain boundaries of Mo (bcc), in which the boundary changes", "Diffusion of Cl along the Σ11 (113)[1-10] symmetric tilt boundary of metals, in which the host changes"], "method": "Plane-wave PAW r²SCAN, at a cutoff of 450 eV, with no spin–orbit coupling, zero-point energy, tunnelling or entropy. The periodic cell has 168 sites and one defect, 10.0 Å from its images. Its size is fixed, as are the atoms at its second boundary, 13.6 Å away. The perfect crystal's cell has 128 sites, and meshes that are about as dense. A learned potential proposed the defect's forms and the hops between them, some of several atoms at once, within about 4.5 Å of the boundary. An optimiser of ours then relaxed on r²SCAN's forces the forms that might be lowest, and the forms and saddles of the lowest routes, aiming at 0.03 eV/Å, on 4 k-points and with a Gaussian smearing of 0.25 eV. Those runs had no spin. For some lesser hop it found only a path that stays under the route's top, and no saddle. Hops in which atoms pass from site to site in a ring round the cell were left out. Each relaxed hop was traced from end to end, in steps that move no atom by more than about 1 Å, so a short one may have no points but its ends and its top. No frequencies were calculated. Each energy is a single point on 22 k-points, with a search for lower electronic states, extrapolated from a smearing of 0.15 eV. There the program solves a few k-points and interpolates to the rest, and the search's trials take a coarser mesh. The other methods are such single points on r²SCAN's deciding structures, on 22 k-points, scaled to their own volume of Mo: PBEsol (390 eV, lengths × 0.9932) and RPBE (390 eV, lengths × 1.008). Lengths, charges and moments are r²SCAN's. A route is a chain of hops that carries Cl on without end, at least partly along the named direction, and its migration barrier is its highest point over that defect's lowest form. A guest and its vacancy or extra atom travel together, within about half the cell's width, so routes on which they part are left out. Each activation energy counts from the lowest state in its own cell, so where the boundary binds the mover it can have a higher one than the crystal and still carry more. An activation energy adds the cost of forming that defect from the lowest state of Cl in the same cell, with the host's atoms taken from or given to the perfect crystal.", "known_errors": "In random cases without a gap, a second search, twice as hard and on another potential, changed the easiest direction's value by 0.03 eV on average (2% of the mean value), and by over 0.1 eV in 4 of 32, and the other direction's by 0.02 eV on average (1% of the mean value), and by over 0.1 eV in 3 of 32. In tests, mostly of metals' grain boundaries, a new search in a cell of about twice the area changed the easiest direction's value by 0.15 eV on average (8% of the mean value), and by over 0.1 eV in 7 of 12, and the other direction's by 0.13 eV on average (6% of the mean value), and by over 0.1 eV in 3 of 11. One ordered boundary or interface at 0 K isn't a real one, which is more disordered and has many routes.", "lab_check": "This sort missed its lab check, of activation energies in metals. Differences between guests in one metal were off by 0.41 eV, or 148% of their measured size. Differences between metals' self-diffusion were off by 0.50 eV, or 54% of their measured size. Most guests' measurements are of the triple product, which includes segregation, and were compared with the route's top over the guest in the perfect crystal. The median of three of our higher-energy boundaries stood for a polycrystal. Each was taken in its easiest direction, though a real polycrystal needs the harder ones too.", "clean_boundary": {"method": "r²SCAN", "crystal": "bcc", "sigma": 11, "disorientation_deg": 50.48, "energy_J_m2": 2.032, "excess_volume_A": 0.28, "work_of_separation_J_m2": 4.6, "roomiest_hole_radius_A": 2.22, "roomiest_hole_radius_in_the_bulk_A": 1.76, "repeat_in_coincidence_cells": 1, "found_by": "A search of 5,109 trials on interatomic potentials, ranked by the learned PET-MAD, varied the grains' slide, the boundary's number of atoms and its repeat, at the crystal's composition. r²SCAN relaxed the lowest candidates, and this is the lowest of those that ended soundly, or the simplest that ties with it."}, "in_the_perfect_crystal": [{"defect": "Cl on a site", "searched": {"PET-MAD": {"starts": 5, "forms": 1}, "r²SCAN": {"forms": 1}}, "forms": [{"form": "A", "Cl": {"neighbours_A": {"Mo": [2.49, 2.49, 2.49, 2.49]}, "next_atom_beyond_those_A": 2.77, "Voronoi_volume_A3": 15.7, "from_the_nearest_Mo_site_A": 0.47, "Bader_charge_e": -0.8}, "over_the_lowest_form_eV": {"r²SCAN": 0.0}}], "lowest_form_over_the_lowest_state_of_Cl_here_eV": {"r²SCAN": 0.0, "PBEsol": 0.0, "RPBE": 0.0}}, {"defect": "Cl in place of Mo, with one Mo vacancy", "not_calculated": "The learned potential put this defect's forms, and any routes that it found, over 1 eV above another's."}, {"defect": "Cl as an interstitial, or on a site beside an interstitial Mo atom", "searched": {"PET-MAD": {"starts": 42, "forms": 2, "paths": 99}, "r²SCAN": {"forms": 2, "paths": 4, "further_tops_looked_at": 4}}, "forms": [{"form": "A", "Cl": {"neighbours_A": {"Mo": [2.17, 2.17, 2.17, 2.17]}, "next_atom_beyond_those_A": 2.86, "Voronoi_volume_A3": 12.3, "from_the_nearest_Mo_site_A": 1.76, "Bader_charge_e": -0.99}, "over_the_lowest_form_eV": {"r²SCAN": 0.0}}], "lowest_form_over_the_lowest_state_of_Cl_here_eV": {"r²SCAN": 2.98, "PBEsol": 3.1, "RPBE": 2.92}, "main_hops": [{"hop": 1, "between_forms": ["A", "A"], "atoms_that_move_A": [["Cl", 1.11]], "Cl_at_the_top": {"neighbours_A": {"Mo": [2.15, 2.15, 2.17, 2.38, 2.4]}, "next_atom_beyond_those_A": 2.9, "Voronoi_volume_A3": 12.5, "Bader_charge_e": -0.99}, "top_over_its_two_ends_eV": {"r²SCAN": [0.09, 0.09]}, "top_over_the_lowest_form_eV": {"r²SCAN": 0.09}}], "lowest_route_in_any_direction": {"hops_in_a_repeat": 3, "repeat_A": 2.74, "highest_hop": 1, "migration_barrier_eV": {"r²SCAN": 0.09, "PBEsol": 0.06, "RPBE": 0.08}}}], "at_the_boundary": [{"defect": "Cl on a site", "searched": {"PET-MAD": {"starts": 34, "forms": 18}, "r²SCAN": {"forms": 1}}, "forms": [{"form": "A", "Cl": {"height_A": 0.16, "neighbours_A": {"Mo": [2.36, 2.36, 2.37, 2.5, 2.53]}, "next_atom_beyond_those_A": 3.26, "Voronoi_volume_A3": 16.7, "from_the_nearest_Mo_site_A": 1.22, "Bader_charge_e": -0.83}, "over_the_lowest_form_eV": {"r²SCAN": 0.0}}], "lowest_form_over_the_lowest_state_of_Cl_here_eV": {"r²SCAN": 0.45, "PBEsol": 0.48, "RPBE": 0.37}}, {"defect": "Cl in place of Mo, with one Mo vacancy", "not_calculated": "The learned potential put this defect's forms, and any routes that it found, over 1 eV above another's."}, {"defect": "Cl as an interstitial, or on a site beside an interstitial Mo atom", "searched": {"PET-MAD": {"starts": 252, "forms": 93, "paths": 655}, "r²SCAN": {"forms": 11, "paths": 12, "further_tops_looked_at": 24}}, "forms": [{"form": "A", "Cl": {"height_A": 0.18, "neighbours_A": {"Mo": [2.33, 2.45, 2.45, 2.47, 2.54, 2.56]}, "next_atom_beyond_those_A": 2.95, "Voronoi_volume_A3": 14.9, "from_the_nearest_Mo_site_A": 1.48, "Bader_charge_e": -0.9}, "host_atoms_well_off_their_sites": 1, "over_the_lowest_form_eV": {"r²SCAN": 0.0}}, {"form": "B", "Cl": {"height_A": 0.18, "neighbours_A": {"Mo": [2.33, 2.44, 2.45, 2.47, 2.53, 2.56]}, "next_atom_beyond_those_A": 2.95, "Voronoi_volume_A3": 14.9, "from_the_nearest_Mo_site_A": 1.48, "Bader_charge_e": -0.9}, "host_atoms_well_off_their_sites": 1, "over_the_lowest_form_eV": {"r²SCAN": 0.0}}, {"form": "C", "Cl": {"height_A": 1.22, "neighbours_A": {"Mo": [2.26, 2.3, 2.31, 2.37, 2.52]}, "next_atom_beyond_those_A": 3.17, "Voronoi_volume_A3": 14.9, "from_the_nearest_Mo_site_A": 1.24, "Bader_charge_e": -0.91}, "host_atoms_well_off_their_sites": 1, "over_the_lowest_form_eV": {"r²SCAN": 0.62}}, {"form": "D", "Cl": {"height_A": 0.19, "neighbours_A": {"Mo": [2.44, 2.54, 2.55, 2.55, 2.57, 2.59, 2.73, 2.75, 2.95, 2.98, 3.11]}, "next_atom_beyond_those_A": 4.14, "Voronoi_volume_A3": 13.8, "from_the_nearest_Mo_site_A": 0.21, "Bader_charge_e": -0.97}, "Mo_atom_farthest_off_a_site": {"height_A": 0.18, "neighbours_A": {"Mo": [2.42, 2.59, 2.6, 2.67, 2.69, 2.93], "Cl": [2.44]}, "next_atom_beyond_those_A": 3.22, "Voronoi_volume_A3": 15.9, "from_the_nearest_Mo_site_A": 1.26}, "Cl_to_that_A": 2.44, "host_atoms_well_off_their_sites": 2, "over_the_lowest_form_eV": {"r²SCAN": 2.02}}, {"form": "E", "Cl": {"height_A": 0.23, "neighbours_A": {"Mo": [2.23, 2.26, 2.29, 2.3, 2.33, 2.57]}, "next_atom_beyond_those_A": 3.06, "Voronoi_volume_A3": 12.3, "from_the_nearest_Mo_site_A": 1.74, "Bader_charge_e": -1.05}, "over_the_lowest_form_eV": {"r²SCAN": 2.83}}], "lowest_form_over_the_lowest_state_of_Cl_here_eV": {"r²SCAN": 0.0, "PBEsol": 0.0, "RPBE": 0.0}, "main_hops": [{"hop": 1, "between_forms": ["C", "C"], "atoms_that_move_A": [["Cl", 1.49]], "Cl_at_the_top": {"height_A": 1.22, "neighbours_A": {"Mo": [2.26, 2.27, 2.33, 2.54, 2.56]}, "next_atom_beyond_those_A": 3.01, "Voronoi_volume_A3": 15.2, "Bader_charge_e": -0.9}, "top_over_its_two_ends_eV": {"r²SCAN": [0.29, 0.29]}, "top_over_the_lowest_form_eV": {"r²SCAN": 0.9}}, {"hop": 2, "between_forms": ["B", "C"], "atoms_that_move_A": [["Cl", 1.3], ["Mo", 1.17]], "Cl_at_the_top": {"height_A": 0.79, "neighbours_A": {"Mo": [2.26, 2.26, 2.39, 2.54, 2.62, 2.72, 2.91]}, "next_atom_beyond_those_A": 3.32, "Voronoi_volume_A3": 14.7, "Bader_charge_e": -0.94}, "top_over_its_two_ends_eV": {"r²SCAN": [0.93, 0.32]}, "top_over_the_lowest_form_eV": {"r²SCAN": 0.94}}, {"hop": 3, "between_forms": ["D", "E"], "atoms_that_move_A": [["Cl", 2.57], ["Mo", 2.33], ["Mo", 1.28]], "Cl_at_the_top": {"height_A": 0.19, "neighbours_A": {"Mo": [2.19, 2.25, 2.26, 2.31, 2.73, 2.77, 2.81, 2.84]}, "next_atom_beyond_those_A": 3.49, "Voronoi_volume_A3": 12.9, "Bader_charge_e": -0.99}, "top_over_its_two_ends_eV": {"r²SCAN": [1.56, 0.75]}, "top_over_the_lowest_form_eV": {"r²SCAN": 3.58}}], "lowest_route_along_[1-10]": {"hops_in_a_repeat": 4, "repeat_A": {"[1-10]": 4.46, "[33-2]": 0.0}, "highest_hop": 2, "migration_barrier_eV": {"r²SCAN": 0.94, "PBEsol": 0.95, "RPBE": 0.87}}, "lowest_route_along_[33-2]": {"hops_in_a_repeat": 9, "repeat_A": {"[1-10]": 6.68, "[33-2]": 7.39}, "highest_hop": 3, "migration_barrier_eV": {"r²SCAN": 3.58, "PBEsol": 3.52, "RPBE": 3.36}}}], "result": {"in the perfect crystal": {"carried_in_r²SCAN_by": "Cl as an interstitial, or on a site beside an interstitial Mo atom", "activation_energy_eV": {"r²SCAN": 3.07, "PBEsol": 3.16, "RPBE": 2.99}}, "along [1-10]": {"carried_in_r²SCAN_by": "Cl as an interstitial, or on a site beside an interstitial Mo atom", "activation_energy_eV": {"r²SCAN": 0.94, "PBEsol": 0.95, "RPBE": 0.87}}, "along [33-2]": {"carried_in_r²SCAN_by": "Cl as an interstitial, or on a site beside an interstitial Mo atom", "activation_energy_eV": {"r²SCAN": 3.58, "PBEsol": 3.52, "RPBE": 3.36}}, "segregation_energy_eV_negative_if_bound": {"r²SCAN": -2.59, "PBEsol": -2.27, "RPBE": -2.2}, "easiest_top_over_the_lowest_state_in_the_perfect_crystal_eV": {"r²SCAN": -1.65, "PBEsol": -1.32, "RPBE": -1.33}, "easiest_direction_less_the_perfect_crystal_eV": {"r²SCAN": -2.13, "PBEsol": -2.22, "RPBE": -2.12}, "agreement": "The methods agree on the sign. In r²SCAN, PBEsol and RPBE the activation energy is lower along the boundary. They span 0.10 eV, or 5% of the largest.", "with_the_segregation_energy_counted": {"about": "That difference plus the segregation energy is the change in the activation energy of the flux of Cl, while it's dilute and in equilibrium with the perfect crystal. A strongly bound one soon fills its sites, and then gains less.", "easiest_direction_less_the_perfect_crystal_eV": {"r²SCAN": -4.72, "PBEsol": -4.49, "RPBE": -4.33}, "agreement": "The methods agree on the sign. In r²SCAN, PBEsol and RPBE that flux has a lower activation energy along the boundary. They span 0.39 eV, or 8% of the largest."}, "log10_rates": {"about": "The common logarithm of (kT/h) exp(−E/kT), per second, with that activation energy as E. The prefactor is assumed, and entropies and correlation are left out, so it may be off by a few powers of ten.", "at_100_C": {"easiest direction": {"r²SCAN": 0.2, "PBEsol": 0.1, "RPBE": 1.1, "spread": 1.0}, "perfect crystal": {"r²SCAN": -28.6, "PBEsol": -29.8, "RPBE": -27.5, "spread": 2.3}}, "at_400_C": {"easiest direction": {"r²SCAN": 6.1, "PBEsol": 6.0, "RPBE": 6.6, "spread": 0.6}, "perfect crystal": {"r²SCAN": -9.8, "PBEsol": -10.5, "RPBE": -9.2, "spread": 1.3}}}}, "structures": {"of": "Cl as an interstitial, or on a site beside an interstitial Mo atom, at the boundary, relaxed in r²SCAN", "cell_A": [[6.6838, 7.3892, 0.0], [-6.6838, 7.3892, 0.0], [0.0, 0.0, 27.1508]], "boundary_at_z_A": 13.58, "symbols": "Mo Mo Mo Mo Mo Mo Mo Mo Mo Mo Mo Mo Mo Mo Mo Mo Mo Mo Mo Mo Mo Mo Mo Mo Mo Mo Mo Mo Mo Mo Mo Mo Mo Mo Mo Mo Mo Mo Mo Mo Mo Mo Mo Mo Mo Mo Mo Mo Mo Mo Mo Mo Mo Mo Mo Mo Mo Mo Mo Mo Mo Mo Mo Mo Mo Mo Mo Mo Mo Mo Mo Mo Mo Mo Mo Mo Mo Mo Mo Mo Mo Mo Mo Mo Mo Mo Mo Mo Mo Mo Mo Mo Mo Mo Mo Mo Mo Mo Mo Mo Mo Mo Mo Mo Mo Mo Mo Mo Mo Mo Mo Mo Mo Mo Mo Mo Mo Mo Mo Mo Mo Mo Mo Mo Mo Mo Mo Mo Mo Mo Mo Mo Mo Mo Mo Mo Mo Mo Mo Mo Mo Mo Mo Mo Mo Mo Mo Mo Mo Mo Mo Mo Mo Mo Mo Mo Mo Mo Mo Mo Mo Mo Mo Mo Mo Mo Mo Mo Cl", "lowest_form_A": [[-1.11, 7.18, 0.16], [-1.11, 4.39, 0.2], [3.34, 1.75, 0.41], [1.11, 6.43, 1.46], [1.11, 3.72, 1.67], [1.11, 1.04, 25.18], [1.11, 3.63, 25.9], [1.11, 6.36, 26.04], [-3.34, 14.56, 0.16], [-3.34, 11.78, 0.2], [1.11, 9.14, 0.41], [-1.11, 13.82, 1.46], [-1.11, 11.11, 1.67], [-1.11, 8.43, 25.18], [-1.11, 11.02, 25.9], [-1.11, 13.75, 26.04], [1.11, 14.56, 0.16], [1.11, 11.78, 0.2], [5.57, 9.14, 0.41], [3.34, 13.82, 1.46], [3.34, 11.11, 1.67], [3.34, 8.43, 25.18], [3.34, 11.02, 25.9], [3.34, 13.75, 26.04], [1.11, 1.13, 2.28], [-1.11, 5.72, 2.75], [3.34, 3.07, 3.08], [3.34, 0.4, 3.65], [1.12, 5.04, 4.14], [1.12, 2.41, 4.56], [-1.11, 7.09, 5.06], [-1.11, 4.4, 5.54], [3.34, 1.74, 5.98], [1.12, 6.43, 6.47], [1.12, 3.74, 6.95], [1.12, 1.05, 7.43], [-1.11, 5.74, 7.9], [3.35, 3.07, 8.36], [3.35, 0.39, 8.82], [1.13, 5.06, 9.33], [1.13, 2.41, 9.77], [-1.1, 7.06, 10.24], [-1.09, 4.39, 10.8], [3.36, 1.76, 11.16], [1.16, 6.37, 11.58], [1.15, 3.71, 12.23], [1.11, 1.01, 12.45], [3.3, 0.31, 13.75], [3.34, 3.0, 13.76], [-0.23, 5.52, 13.76], [1.1, 0.99, 15.05], [1.14, 3.67, 15.28], [1.15, 6.33, 15.93], [3.35, 1.71, 16.36], [-1.1, 4.34, 16.71], [-1.11, 7.01, 17.27], [1.12, 2.35, 17.75], [1.12, 5.0, 18.18], [3.34, 0.32, 18.69], [3.34, 3.0, 19.16], [-1.11, 5.67, 19.6], [1.11, 0.97, 20.08], [1.11, 3.66, 20.57], [1.11, 6.35, 21.04], [3.34, 1.66, 21.53], [-1.12, 4.32, 21.98], [-1.12, 7.0, 22.44], [1.11, 2.33, 22.95], [1.11, 4.95, 23.4], [3.34, 0.32, 23.84], [3.34, 2.98, 24.48], [-1.11, 5.63, 24.77], [-1.11, 8.52, 2.28], [-3.34, 13.11, 2.74], [1.11, 10.46, 3.08], [1.12, 7.79, 3.65], [-1.11, 12.43, 4.13], [-1.11, 9.8, 4.56], [-3.34, 14.48, 5.06], [-3.34, 11.79, 5.53], [1.12, 9.12, 5.98], [-1.11, 13.82, 6.47], [-1.11, 11.13, 6.95], [-1.11, 8.44, 7.43], [-3.34, 13.12, 7.91], [1.12, 10.46, 8.36], [1.12, 7.78, 8.82], [-1.11, 12.46, 9.34], [-1.11, 9.82, 9.77], [-3.35, 14.46, 10.23], [-3.33, 11.79, 10.84], [1.11, 9.15, 11.15], [-1.11, 13.73, 11.58], [-1.12, 11.16, 12.29], [-1.11, 8.44, 12.44], [1.14, 7.75, 13.75], [1.06, 10.44, 13.77], [-3.47, 13.0, 13.82], [-1.11, 8.4, 15.07], [-1.14, 11.1, 15.24], [-1.13, 13.69, 15.92], [1.1, 9.1, 16.36], [-3.34, 11.74, 16.68], [-3.35, 14.41, 17.27], [-1.12, 9.76, 17.75], [-1.12, 12.39, 18.17], [1.11, 7.72, 18.7], [1.11, 10.39, 19.16], [-3.35, 13.05, 19.6], [-1.12, 8.36, 20.08], [-1.12, 11.05, 20.57], [-1.12, 13.74, 21.04], [1.11, 9.05, 21.54], [-3.34, 11.71, 21.98], [-3.34, 14.38, 22.44], [-1.12, 9.72, 22.95], [-1.12, 12.34, 23.4], [1.11, 7.7, 23.84], [1.11, 10.37, 24.48], [-3.34, 13.02, 24.77], [3.34, 8.52, 2.28], [1.11, 13.11, 2.74], [5.57, 10.46, 3.08], [5.57, 7.79, 3.65], [3.34, 12.43, 4.14], [3.34, 9.8, 4.56], [1.12, 14.48, 5.06], [1.12, 11.79, 5.53], [5.57, 9.13, 5.98], [3.34, 13.82, 6.47], [3.35, 11.12, 6.95], [3.35, 8.44, 7.43], [1.12, 13.13, 7.91], [5.58, 10.46, 8.38], [5.57, 7.78, 8.82], [3.34, 12.45, 9.32], [3.34, 9.81, 9.77], [1.13, 14.46, 10.23], [1.1, 11.79, 10.84], [5.57, 9.13, 11.18], [3.3, 13.77, 11.54], [3.27, 11.09, 12.22], [3.35, 8.41, 12.45], [5.55, 7.55, 13.75], [5.6, 10.22, 13.76], [0.94, 13.04, 13.9], [3.35, 8.38, 15.06], [3.27, 11.06, 15.29], [3.3, 13.73, 15.96], [5.56, 9.08, 16.34], [1.09, 11.73, 16.68], [1.12, 14.4, 17.26], [3.34, 9.75, 17.74], [3.34, 12.39, 18.19], [5.56, 7.71, 18.69], [5.57, 10.4, 19.14], [1.11, 13.06, 19.6], [3.34, 8.37, 20.08], [3.34, 11.05, 20.56], [3.34, 13.74, 21.05], [5.57, 9.05, 21.53], [1.11, 11.71, 21.98], [1.11, 14.38, 22.44], [3.34, 9.72, 22.95], [3.34, 12.34, 23.4], [5.57, 7.7, 23.84], [5.57, 10.37, 24.48], [1.11, 13.02, 24.77], [-2.55, 5.4, 13.75]], "top_of_the_easiest_route_A": [[-1.11, 7.18, 0.16], [-1.11, 4.39, 0.2], [3.34, 1.75, 0.41], [1.11, 6.43, 1.46], [1.11, 3.72, 1.67], [1.11, 1.04, 25.18], [1.11, 3.63, 25.9], [1.11, 6.36, 26.04], [-3.34, 14.56, 0.16], [-3.34, 11.78, 0.2], [1.11, 9.14, 0.41], [-1.11, 13.82, 1.46], [-1.11, 11.11, 1.67], [-1.11, 8.43, 25.18], [-1.11, 11.02, 25.9], [-1.11, 13.75, 26.04], [1.11, 14.56, 0.16], [1.11, 11.78, 0.2], [5.57, 9.14, 0.41], [3.34, 13.82, 1.46], [3.34, 11.11, 1.67], [3.34, 8.43, 25.18], [3.34, 11.02, 25.9], [3.34, 13.75, 26.04], [1.12, 1.14, 2.28], [-1.11, 5.72, 2.74], [3.35, 3.08, 3.08], [3.36, 0.42, 3.65], [1.13, 5.06, 4.14], [1.14, 2.42, 4.56], [-1.09, 7.11, 5.06], [-1.09, 4.42, 5.53], [3.37, 1.76, 5.98], [1.15, 6.45, 6.46], [1.15, 3.76, 6.95], [1.15, 1.08, 7.42], [-1.07, 5.77, 7.9], [3.39, 3.1, 8.36], [3.4, 0.42, 8.82], [1.17, 5.09, 9.31], [1.17, 2.45, 9.78], [-1.05, 7.12, 10.22], [-1.04, 4.42, 10.78], [3.4, 1.79, 11.15], [1.29, 6.41, 11.54], [1.2, 3.74, 12.25], [1.18, 1.02, 12.46], [3.37, 0.25, 13.73], [3.35, 2.98, 13.76], [-0.68, 5.89, 13.04], [1.1, 0.97, 15.05], [1.12, 3.68, 15.24], [1.07, 6.27, 15.89], [3.31, 1.68, 16.35], [-1.15, 4.31, 16.75], [-1.15, 6.99, 17.3], [1.08, 2.34, 17.74], [1.07, 4.97, 18.16], [3.3, 0.3, 18.7], [3.3, 2.98, 19.15], [-1.15, 5.64, 19.62], [1.08, 0.95, 20.08], [1.08, 3.64, 20.56], [1.08, 6.32, 21.05], [3.32, 1.64, 21.54], [-1.14, 4.3, 21.98], [-1.13, 6.98, 22.45], [1.1, 2.31, 22.95], [1.1, 4.94, 23.4], [3.33, 0.31, 23.84], [3.33, 2.98, 24.48], [-1.12, 5.62, 24.78], [-1.1, 8.53, 2.28], [-3.33, 13.12, 2.74], [1.13, 10.47, 3.08], [1.13, 7.8, 3.64], [-1.09, 12.45, 4.13], [-1.09, 9.81, 4.56], [-3.32, 14.5, 5.06], [-3.31, 11.81, 5.53], [1.14, 9.15, 5.98], [-1.08, 13.84, 6.47], [-1.08, 11.15, 6.94], [-1.07, 8.47, 7.42], [-3.3, 13.16, 7.9], [1.16, 10.49, 8.37], [1.16, 7.82, 8.82], [-1.07, 12.48, 9.33], [-1.06, 9.86, 9.77], [-3.28, 14.51, 10.22], [-3.27, 11.82, 10.84], [1.17, 9.2, 11.18], [-1.06, 13.76, 11.56], [-1.09, 11.21, 12.3], [-1.08, 8.53, 12.44], [1.14, 7.69, 13.76], [1.07, 10.42, 13.78], [-3.38, 13.02, 13.94], [-1.14, 8.35, 15.08], [-1.15, 11.05, 15.25], [-1.15, 13.65, 15.9], [1.03, 9.01, 16.38], [-3.38, 11.7, 16.67], [-3.4, 14.35, 17.25], [-1.16, 9.72, 17.76], [-1.16, 12.37, 18.18], [1.07, 7.67, 18.7], [1.07, 10.36, 19.16], [-3.38, 13.03, 19.6], [-1.15, 8.34, 20.1], [-1.15, 11.03, 20.58], [-1.14, 13.71, 21.04], [1.09, 9.03, 21.54], [-3.36, 11.69, 21.99], [-3.36, 14.37, 22.44], [-1.13, 9.7, 22.95], [-1.13, 12.33, 23.4], [1.1, 7.7, 23.84], [1.11, 10.36, 24.48], [-3.35, 13.01, 24.78], [3.35, 8.52, 2.28], [1.12, 13.12, 2.74], [5.58, 10.47, 3.08], [5.59, 7.8, 3.65], [3.36, 12.45, 4.14], [3.36, 9.81, 4.56], [1.14, 14.5, 5.06], [1.14, 11.81, 5.54], [5.6, 9.15, 5.98], [3.38, 13.84, 6.47], [3.38, 11.15, 6.95], [3.38, 8.47, 7.42], [1.15, 13.16, 7.91], [5.61, 10.48, 8.37], [5.61, 7.82, 8.82], [3.39, 12.49, 9.33], [3.39, 9.86, 9.79], [1.16, 14.5, 10.22], [1.16, 11.83, 10.87], [5.62, 9.18, 11.19], [3.36, 13.8, 11.55], [3.34, 11.2, 12.29], [3.41, 8.46, 12.45], [5.6, 7.55, 13.72], [5.69, 10.28, 13.75], [1.06, 13.06, 14.0], [3.33, 8.3, 15.04], [3.12, 10.85, 15.42], [3.25, 13.71, 15.99], [5.54, 9.03, 16.34], [1.04, 11.69, 16.72], [1.07, 14.38, 17.27], [3.29, 9.68, 17.77], [3.29, 12.35, 18.22], [5.53, 7.68, 18.69], [5.54, 10.37, 19.14], [1.08, 13.03, 19.61], [3.32, 8.33, 20.09], [3.31, 11.03, 20.58], [3.31, 13.72, 21.05], [5.55, 9.03, 21.54], [1.09, 11.69, 21.99], [1.09, 14.37, 22.44], [3.32, 9.7, 22.95], [3.33, 12.32, 23.4], [5.56, 7.69, 23.84], [5.56, 10.36, 24.48], [1.11, 13.01, 24.78], [-2.28, 5.0, 14.37]]}, "run_times": ["search for forms and paths on the learned potential PET-MAD, 20 runs (127 to 169 atoms): 2 to 3,243 s each on 8 vCPUs (AMD EPYC, Intel Xeon).", "search for forms and paths on the learned potential PET-MAD, 2 runs (167 to 169 atoms): 8,193 to 9,154 s each on 16 vCPUs (AMD EPYC).", "r²SCAN relaxations of forms, paths and saddles in the DFT code, 33 runs (168 to 169 atoms): 436 to 4,570 s each on 16 vCPUs (AMD EPYC, Intel Xeon).", "r²SCAN single point, with a search for lower electronic states, in the DFT code, 9 runs (168 to 169 atoms): 45 to 55 s each on one H100.", "PBEsol stresses of the perfect crystal, for its lattice, in the DFT code (1 atoms): 5 s on 16 vCPUs (AMD EPYC).", "PBEsol single point, with a search for lower electronic states, in the DFT code, 7 runs (168 to 169 atoms): 28 to 39 s each on one H100.", "RPBE stresses of the perfect crystal, for its lattice, in the DFT code (1 atoms): 4 s on 16 vCPUs (AMD EPYC).", "RPBE single point, with a search for lower electronic states, in the DFT code, 7 runs (168 to 169 atoms): 27 to 43 s each on one H100.", "r²SCAN single point, with a search for lower electronic states, in the DFT code (168 atoms): 50 s on one H200.", "r²SCAN relaxations of forms, paths and saddles in the DFT code, 9 runs (128 to 129 atoms): 185 to 3,141 s each on 8 vCPUs (AMD EPYC, AMD EPYC 9755, Intel Xeon).", "r²SCAN single point, with a search for lower electronic states, in the DFT code, 4 runs (128 to 129 atoms): 265 to 464 s each on 16 vCPUs (AMD EPYC, Intel Xeon).", "PBEsol single point, with a search for lower electronic states, in the DFT code, 3 runs (128 to 129 atoms): 278 to 486 s each on 16 vCPUs (Intel Xeon).", "RPBE single point, with a search for lower electronic states, in the DFT code, 3 runs (128 to 129 atoms): 209 to 418 s each on 16 vCPUs (AMD EPYC, Intel Xeon, Intel Xeon 6975P-C).", "PBEsol single point, with a search for lower electronic states, in the DFT code (128 atoms): 24 s on one H200.", "RPBE single point, with a search for lower electronic states, in the DFT code (128 atoms): 18 s on one H200."]}